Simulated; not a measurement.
{"material": "Pm-3m NiAl(110) on Cmc2₁ SrBi₂Ta₂O₉(110)", "family": "metals on semiconductors and insulators", "design": {"substrate": "SrBi2Ta2O9", "film": "NiAl", "fit": 1}, "method": "One abrupt interface between two stoichiometric slabs in vacuum, at 0 K, with the film strained to the substrate. Indices are on the axes of each space group's standard setting. Each crystal was relaxed beforehand in r²SCAN+rVV10 in VASP. The learned potential PET-MAD ranked its faces and endings, and with D3 chose the arrangement, and but for magnetic metals and some other magnets set the film's thinning and inner displacements and each slab's far face, which DFT holds as they are. r²SCAN+rVV10 in our DFT code (PAW, 480 eV, dipole correction) relaxed up to 6 Å on each side of the interface, and the same atoms of each slab alone, for up to three pairs of endings. The values are those of the pair with the highest work of separation less the cost of its two cuts, which is the potential's less what the bare slabs gain in DFT. Band edges are those of the unstrained bulk crystals in HSE06, plus any spin–orbit shift from r²SCAN in VASP, lined up by the atoms' potentials in each slab's middle, and followed to the interface along any field there.", "check_against_measurements": {"summary": "The barriers were compared with published measurements on 249 pairs, whatever face was measured and with a pair's two barriers related by its measured gap, and were 0.45 eV off for electrons and 0.53 for holes (root mean square), with the largest misses on wide gaps. Their differences between two substrates under one metal beat predicting none, though for electrons only narrowly without the gaps of over 5 eV, but those between two metals on one substrate didn't: they were 0.44 eV off against 0.38, though 70% of those measured at 0.2 eV or more had the right sign. The works were compared with those of 62 pairs, mostly from liquid drops on ceramics or glass and then raised by 28% (the median by which the solid metals' calculated surface energies exceed their liquids' measured surface tensions), and were 0.76 J/m² too high on average, most of all on nitrides, SiC and diamond, and their differences were worse than predicting none (1.04 against 0.54 J/m²). The dipole is unchecked. Where two metals' barriers were calculated to differ by 0.65 eV or more, the measured difference was typically a third of that, so a ranking of metals is the calculation's, and may not hold in real contacts. The 25 electron barriers that were calculated at 0.6 eV or less, with 1.5 eV or more for holes, were 0.5 eV too low on average. About a fifth of the library was added after this comparison: most of its magnets, ordered alloys and semimetals, every crystal of over 24 atoms, and those with Pr, Nd or a noble gas. Eleven electron barriers with those metals, seven of them Cr's, were then 0.77 eV off, or 0.43 without Cr on BN, which was 2.2 eV too low. Three more were stopped unfinished.", "properties": {"electron barrier": {"bar": "missed, with an error in a change of substrate of 0.63 eV, against a bar of 0.40 and 1.31 for predicting no change", "least_change_taken_as_resolved": "0.65 eV"}, "hole barrier": {"bar": "missed, with an error in a change of substrate of 0.80 eV, against a bar of 0.40 and 1.71 for predicting no change", "least_change_taken_as_resolved": "0.8 eV"}}, "failed": {"a barrier's change between two metals on one substrate": "an error of 0.44 eV, against a bar of 0.40 and 0.38 for predicting no change", "work of separation": "an error in a change of 1.04 J/m², against a bar of 0.45 and 0.54 for predicting no change"}}, "known_limit": "Against measurements of liquid metals on crystals with a gap, this method's works of separation did worse than predicting no change. They are those of ideal, clean faces, and can be many times the measured ones, above all on diamond, SiC and nitrides. Our DFT code often warns that a k-mesh, which is shifted off Γ, lacks the crystal's symmetry. For 107 bulk crystals with that warning, the HSE06 gaps were within 0.1 eV of VASP's. Its effect on the slabs is untested.", "warnings": ["Only those faces of SrBi₂Ta₂O₉ that have small cells were tried, so it may have one of lower energy.", "Nothing tests how far the two crystals would react in time, or whether this interface could be grown. Other faces, endings or oxygen contents can give very different values."], "caution": "Some of these results are doubtful; see the notes after them.", "substrate": {"formula": "SrBi2Ta2O9", "space_group": "Cmc2_1", "lattice_lengths_A": [24.755, 5.533, 5.518], "face": "(110)", "cells_in_the_ending": 1, "outer_planes_before_relaxing": "O, BiO at 0.8 Å, TaO₂ at 1.3 Å, SrO₂ at 1.7 Å (the cut goes through a plane of BiO₂, and leaves it partly filled, with O)", "on_the_relaxed_bare_face": "each element's outermost atom lies at a depth of 0.0 Å for O, 0.7 Å for Bi, 1.1 Å for Ta and 1.1 Å for Sr", "hse06_gap_eV": 3.74, "r2scan_rvv10_gap_without_spin_orbit_coupling_eV": 2.9, "spin_orbit_coupling_included": true, "bare_ionisation_energy_eV": 7.17, "bare_electron_affinity_eV": 3.43}, "film": {"formula": "NiAl", "space_group": "Pm-3m", "lattice_lengths_A": [2.857, 2.857, 2.857], "face": "(110)", "cells_in_the_ending": 1, "outer_planes_before_relaxing": "NiAl, NiAl at 2.0 Å", "on_the_relaxed_bare_face": "each element's outermost atom lies at a depth of 0.0 Å for Al and 0.2 Å for Ni", "note": "The lattice lengths are the unstrained crystal's, and the bare levels the strained film's.", "bare_work_function_eV": 4.92}, "fit": "6 cells of NiAl(110) on 1 of SrBi₂Ta₂O₉(110), with [001] along [001], in 70.0 Å² and 184 atoms; the film is strained by +4.6% and −3.4% in the plane and +0.7% along its normal", "values": {"electron_barrier_eV": 0.35, "hole_barrier_eV": 3.38, "work_of_separation_J_per_m2": 1.1, "shortest_distance_across_A": 1.8, "interface_dipole_eV": 1.13}, "standard_errors": {}, "definitions": {"electron_barrier_eV": "The substrate's conduction edge less the Fermi level.", "hole_barrier_eV": "The Fermi level less the substrate's valence edge.", "work_of_separation_J_per_m2": "The energy to part the interface into two relaxed slabs, with the film still strained.", "shortest_distance_across_A": "The shortest distance between an atom of the substrate and one of the film.", "interface_dipole_eV": "How far joining raises the film's levels against the substrate's, from where a common vacuum level puts them."}, "search": ["the learned potential PET-MAD, with D3's dispersion, relaxed 30 placings of 3 pairs of endings, and has a work of separation of 1.07 J/m² for this one", "SrBi₂Ta₂O₉ ends, before relaxing and in one cell of its face, in O, BiO at 0.8 Å, TaO₂ at 1.3 Å, SrO₂ at 1.7 Å (the cut goes through a plane of BiO₂, and leaves it partly filled, with O)", "NiAl ends, before relaxing and in one cell of its face, in NiAl, NiAl at 2.0 Å"], "other_endings": ["in the same DFT with SrBi₂Ta₂O₉ ending in O, BiO at 1.0 Å, TaO₂ at 1.5 Å, SrO₂ at 1.9 Å (the cut goes through a plane of BiO₃, and leaves it partly filled, with O), which ranks 0.12 J/m² behind: electron barrier 0.53 eV, hole barrier 3.21 eV, dipole +0.80 eV and work of separation 0.97 J/m², with a bare ionisation energy of 7.32 eV for SrBi₂Ta₂O₉ and Al–O nearest across (its joined cell's furthest atom, of O, moved 0.41 Å)", "in the same DFT with SrBi₂Ta₂O₉ ending in BiO, O at 0.4 Å, O at 0.7 Å, Ta at 1.2 Å (the cut goes through a plane of BiO₃, and leaves it partly filled, with BiO), which ranks 0.15 J/m² behind: electron barrier 0.40 eV, hole barrier 3.34 eV, dipole +1.40 eV and work of separation 0.93 J/m², with a bare ionisation energy of 6.86 eV for SrBi₂Ta₂O₉ and Al–O nearest across (its joined cell's furthest atom, of O, moved 1.73 Å; less sure, for a rearranged joined cell)"], "bonding": "shortest distance across 1.80 Å (Al–O, the film's atom first); contacts within 1.17 times their covalent radii and 0.7 Å of both atoms' shortest: Al–O 4.3 per nm² at 1.80–1.85 Å, Ni–Bi 1.4 per nm² at 2.53 Å, Ni–Sr 1.4 per nm² at 3.25 Å", "structure": {"cell_A": [[5.518, 0.0, 0.0], [0.0, 12.683, 0.0], [0.0, 0.0, 48.0]], "symbols": "O Bi O O Ta O O Sr O Ta O O O Bi Bi O O O Ta O Sr O O Ta O O Bi O O Bi O O Ta O O Sr O Ta O O O Bi Bi O O O Ta O Sr O O Ta O O Bi O O Bi O O Ta O O Sr O Ta O O O Bi Bi O O O Ta O Sr O O Ta O O Bi O O Bi O O Ta O O Sr O Ta O O O Bi Bi O O O Ta O Sr O O Ta O O Bi O Ni Al Ni Al Ni Al Ni Al Ni Al Ni Al Ni Al Ni Al Ni Al Ni Al Ni Al Ni Al Ni Al Ni Al Ni Al Ni Al Ni Al Ni Al Ni Al Ni Al Ni Al Ni Al Ni Al Ni Al Ni Al Ni Al Ni Al Ni Al Ni Al Ni Al Ni Al Ni Al Ni Al Ni Al Ni Al Ni Al", "substrate_atoms": 112, "positions_from_the_learned_potential_A": [[4.38, 2.94, 7.0], [5.14, 12.45, 7.91], [4.4, 6.86, 7.98], [2.93, 0.79, 8.13], [3.07, 2.69, 8.22], [2.58, 4.73, 8.16], [1.07, 10.96, 8.65], [0.1, 4.7, 8.27], [3.94, 10.88, 8.63], [3.02, 6.51, 9.11], [1.33, 2.69, 9.43], [4.15, 2.89, 9.71], [2.64, 8.23, 9.77], [5.33, 9.42, 9.71], [2.52, 11.8, 10.0], [5.33, 0.38, 9.91], [1.29, 5.87, 10.19], [4.09, 5.79, 10.47], [0.13, 2.05, 10.83], [1.24, 10.32, 11.26], [2.75, 3.95, 11.41], [4.01, 10.3, 11.3], [0.15, 3.86, 11.62], [0.13, 6.03, 11.73], [0.12, 7.86, 11.83], [1.55, 1.55, 12.05], [2.53, 8.8, 12.12], [4.29, 1.6, 12.25], [1.6, 5.7, 12.98], [5.3, 11.14, 13.08], [4.36, 5.65, 13.21], [2.91, 12.07, 13.47], [2.83, 1.27, 13.54], [2.89, 3.37, 13.77], [1.3, 9.64, 13.93], [0.03, 3.32, 13.98], [4.06, 9.62, 14.04], [2.83, 5.37, 14.46], [1.41, 1.36, 14.88], [4.17, 1.33, 15.05], [2.91, 7.1, 15.19], [5.3, 8.11, 15.23], [2.55, 10.61, 15.45], [0.15, 11.62, 15.49], [1.41, 4.71, 15.63], [4.17, 4.67, 15.8], [0.07, 0.67, 16.22], [1.3, 9.1, 16.64], [2.79, 2.71, 16.7], [4.06, 9.08, 16.75], [0.13, 2.67, 16.91], [0.07, 4.77, 17.14], [0.15, 6.65, 17.21], [1.6, 0.39, 17.47], [2.55, 7.58, 17.61], [4.36, 0.34, 17.7], [1.6, 4.49, 18.38], [5.3, 9.93, 18.47], [4.36, 4.44, 18.61], [2.91, 10.86, 18.87], [2.83, 0.06, 18.94], [2.89, 2.16, 19.17], [1.3, 8.43, 19.33], [0.03, 2.11, 19.38], [4.06, 8.41, 19.44], [2.83, 4.16, 19.86], [1.41, 0.16, 20.28], [4.17, 0.12, 20.45], [2.91, 5.89, 20.59], [5.3, 6.9, 20.63], [2.55, 9.4, 20.85], [0.15, 10.41, 20.89], [1.41, 3.5, 21.03], [4.17, 3.46, 21.2], [0.07, 12.14, 21.62], [1.3, 7.89, 22.04], [2.79, 1.51, 22.1], [4.06, 7.87, 22.15], [0.13, 1.46, 22.31], [0.07, 3.56, 22.54], [0.15, 5.44, 22.61], [1.6, 11.86, 22.87], [2.55, 6.37, 23.01], [4.36, 11.81, 23.1], [1.56, 3.14, 23.73], [5.3, 8.75, 23.84], [4.34, 3.19, 23.97], [2.97, 9.73, 24.32], [2.87, 11.58, 24.32], [2.91, 0.92, 24.61], [1.3, 7.29, 24.78], [0.01, 0.99, 24.69], [4.11, 7.25, 24.86], [2.82, 3.09, 25.2], [1.35, 11.73, 25.73], [4.06, 11.61, 26.07], [2.74, 4.86, 25.53], [5.45, 5.86, 25.98], [2.67, 8.03, 26.48], [0.08, 9.26, 26.43], [1.3, 2.42, 26.36], [4.09, 2.46, 26.59], [0.16, 10.99, 26.95], [1.31, 6.64, 27.46], [2.78, 0.38, 27.68], [4.02, 6.56, 27.48], [5.36, 0.41, 27.83], [0.07, 2.23, 27.83], [4.57, 3.26, 29.07], [1.28, 11.01, 28.49], [2.65, 5.03, 28.38], [1.62, 2.35, 28.98], [2.84, 6.98, 40.88], [4.22, 9.1, 41.0], [2.84, 9.09, 38.88], [4.22, 6.98, 38.93], [2.85, 6.98, 36.89], [4.22, 9.09, 36.88], [2.84, 9.09, 34.83], [4.22, 6.98, 34.86], [2.84, 6.99, 32.84], [4.21, 9.09, 32.81], [2.84, 9.09, 30.85], [4.22, 7.03, 30.69], [2.84, 2.75, 40.88], [4.22, 4.87, 41.0], [2.84, 4.87, 38.88], [4.22, 2.75, 38.93], [2.85, 2.75, 36.89], [4.22, 4.87, 36.88], [2.85, 4.85, 34.85], [4.23, 2.75, 34.83], [2.86, 2.77, 32.75], [4.23, 4.88, 32.82], [2.8, 5.03, 30.92], [4.24, 2.69, 30.76], [2.84, 11.21, 40.88], [4.22, 0.64, 41.0], [2.84, 0.64, 38.88], [4.22, 11.21, 38.93], [2.85, 11.21, 36.89], [4.22, 0.64, 36.88], [2.85, 0.63, 34.85], [4.23, 11.2, 34.83], [2.82, 11.18, 32.81], [4.23, 0.61, 32.85], [2.87, 0.54, 30.94], [4.19, 11.17, 30.75], [0.09, 6.98, 40.88], [1.46, 9.1, 41.0], [0.09, 9.09, 38.88], [1.47, 6.98, 38.93], [0.09, 6.98, 36.89], [1.47, 9.09, 36.88], [0.08, 9.1, 34.84], [1.46, 6.98, 34.86], [0.07, 6.99, 32.84], [1.46, 9.08, 32.8], [0.06, 9.09, 30.86], [1.44, 7.07, 30.71], [0.09, 2.75, 40.88], [1.46, 4.87, 41.0], [0.09, 4.87, 38.88], [1.47, 2.75, 38.93], [0.09, 2.75, 36.89], [1.47, 4.87, 36.88], [0.08, 4.85, 34.85], [1.47, 2.75, 34.83], [0.1, 2.76, 32.74], [1.45, 4.89, 32.86], [0.13, 4.95, 30.91], [1.52, 2.74, 30.74], [0.09, 11.21, 40.88], [1.46, 0.64, 41.0], [0.09, 0.64, 38.88], [1.47, 11.21, 38.93], [0.09, 11.21, 36.89], [1.47, 0.64, 36.88], [0.09, 0.64, 34.85], [1.46, 11.2, 34.84], [0.11, 11.18, 32.77], [1.47, 0.64, 32.83], [0.07, 0.54, 30.93], [1.45, 11.14, 30.32]], "relaxed_positions_A": [[4.38, 2.94, 7.0], [5.14, 12.45, 7.91], [4.4, 6.86, 7.98], [2.93, 0.79, 8.13], [3.07, 2.69, 8.22], [2.58, 4.73, 8.16], [1.07, 10.96, 8.65], [0.1, 4.7, 8.27], [3.94, 10.88, 8.63], [3.02, 6.51, 9.11], [1.33, 2.69, 9.43], [4.15, 2.89, 9.71], [2.64, 8.23, 9.77], [5.33, 9.42, 9.71], [2.52, 11.8, 10.0], [5.33, 0.38, 9.91], [1.29, 5.87, 10.19], [4.09, 5.79, 10.47], [0.13, 2.05, 10.83], [1.24, 10.32, 11.26], [2.75, 3.95, 11.41], [4.01, 10.3, 11.3], [0.15, 3.86, 11.62], [0.13, 6.03, 11.73], [0.12, 7.86, 11.83], [1.55, 1.55, 12.05], [2.53, 8.8, 12.12], [4.29, 1.6, 12.25], [1.6, 5.7, 12.98], [5.3, 11.14, 13.08], [4.36, 5.65, 13.21], [2.91, 12.07, 13.47], [2.83, 1.27, 13.54], [2.89, 3.37, 13.77], [1.3, 9.64, 13.93], [0.03, 3.32, 13.98], [4.06, 9.62, 14.04], [2.83, 5.37, 14.46], [1.41, 1.36, 14.88], [4.17, 1.33, 15.05], [2.91, 7.1, 15.19], [5.3, 8.11, 15.23], [2.55, 10.61, 15.45], [0.15, 11.62, 15.49], [1.41, 4.71, 15.63], [4.17, 4.67, 15.8], [0.07, 0.67, 16.22], [1.3, 9.1, 16.64], [2.79, 2.71, 16.7], [4.06, 9.08, 16.75], [0.13, 2.67, 16.91], [0.07, 4.77, 17.14], [0.15, 6.65, 17.21], [1.6, 0.39, 17.47], [2.55, 7.58, 17.61], [4.36, 0.34, 17.7], [1.6, 4.49, 18.38], [5.3, 9.93, 18.47], [4.36, 4.44, 18.61], [2.91, 10.86, 18.87], [2.83, 0.06, 18.94], [2.89, 2.16, 19.17], [1.3, 8.43, 19.33], [0.03, 2.11, 19.38], [4.06, 8.41, 19.44], [2.83, 4.16, 19.86], [1.41, 0.16, 20.28], [4.17, 0.12, 20.45], [2.91, 5.89, 20.59], [5.3, 6.9, 20.63], [2.55, 9.4, 20.85], [0.15, 10.41, 20.89], [1.41, 3.5, 21.03], [4.17, 3.46, 21.2], [0.07, 12.14, 21.62], [1.3, 7.89, 22.04], [2.79, 1.51, 22.1], [4.06, 7.87, 22.15], [0.13, 1.46, 22.31], [0.07, 3.56, 22.54], [0.15, 5.44, 22.61], [1.6, 11.86, 22.87], [2.55, 6.37, 23.01], [4.36, 11.81, 23.1], [1.59, 3.17, 23.69], [5.3, 8.75, 23.86], [4.35, 3.18, 23.96], [2.98, 9.73, 24.29], [2.86, 11.58, 24.34], [2.88, 0.93, 24.58], [1.3, 7.28, 24.76], [-0.0, 0.99, 24.71], [4.12, 7.24, 24.83], [2.82, 3.08, 25.2], [1.33, 11.71, 25.71], [4.04, 11.62, 26.07], [2.78, 4.86, 25.52], [5.44, 5.87, 25.99], [2.67, 8.03, 26.47], [0.06, 9.26, 26.37], [1.27, 2.46, 26.33], [4.09, 2.41, 26.54], [0.16, 10.97, 26.95], [1.33, 6.66, 27.45], [2.77, 0.39, 27.71], [4.03, 6.59, 27.47], [5.42, 0.39, 27.79], [0.06, 2.22, 27.83], [4.47, 3.18, 29.03], [1.32, 10.96, 28.46], [2.67, 5.04, 28.41], [1.61, 2.47, 28.94], [2.83, 6.98, 40.91], [4.21, 9.09, 41.02], [2.83, 9.09, 38.9], [4.21, 6.98, 38.95], [2.84, 6.98, 36.91], [4.21, 9.09, 36.9], [2.83, 9.07, 34.84], [4.21, 6.97, 34.88], [2.83, 6.99, 32.85], [4.21, 9.09, 32.85], [2.84, 9.1, 30.9], [4.21, 7.04, 30.71], [2.83, 2.75, 40.91], [4.21, 4.87, 41.02], [2.83, 4.86, 38.9], [4.21, 2.75, 38.95], [2.84, 2.75, 36.91], [4.21, 4.86, 36.9], [2.84, 4.84, 34.88], [4.22, 2.73, 34.84], [2.85, 2.76, 32.75], [4.22, 4.87, 32.85], [2.79, 5.07, 30.94], [4.23, 2.71, 30.75], [2.83, 11.21, 40.91], [4.21, 0.64, 41.02], [2.83, 0.64, 38.9], [4.21, 11.2, 38.95], [2.84, 11.2, 36.91], [4.21, 0.64, 36.9], [2.84, 0.61, 34.88], [4.22, 11.19, 34.85], [2.81, 11.18, 32.82], [4.22, 0.62, 32.88], [2.86, 0.51, 30.95], [4.18, 11.17, 30.74], [0.08, 6.98, 40.91], [1.45, 9.09, 41.02], [0.08, 9.09, 38.9], [1.45, 6.98, 38.95], [0.08, 6.98, 36.91], [1.46, 9.09, 36.9], [0.07, 9.09, 34.86], [1.45, 6.97, 34.88], [0.07, 6.99, 32.86], [1.45, 9.09, 32.83], [0.04, 9.11, 30.9], [1.43, 7.08, 30.74], [0.08, 2.75, 40.91], [1.45, 4.87, 41.02], [0.08, 4.86, 38.9], [1.45, 2.75, 38.95], [0.08, 2.75, 36.91], [1.46, 4.86, 36.9], [0.07, 4.85, 34.88], [1.46, 2.74, 34.84], [0.09, 2.76, 32.73], [1.45, 4.87, 32.88], [0.12, 4.97, 30.94], [1.5, 2.69, 30.73], [0.08, 11.21, 40.91], [1.45, 0.64, 41.02], [0.08, 0.64, 38.9], [1.45, 11.2, 38.95], [0.08, 11.2, 36.91], [1.46, 0.64, 36.9], [0.08, 0.62, 34.87], [1.45, 11.19, 34.86], [0.1, 11.18, 32.79], [1.46, 0.63, 32.85], [0.06, 0.52, 30.94], [1.44, 11.12, 30.3]], "largest_force_eV_per_A": 0.064}, "notes_on_the_results": {"warnings": ["SrBi₂Ta₂O₉'s bare levels, and so the dipole, are those of its partly filled plane, and may be far from a real surface's. So may the line-up, where the crystals hardly bond.", "The joined cell has rearranged, moving an atom of O in SrBi₂Ta₂O₉ by 1.9 Å, and another search could end elsewhere."]}, "run_times": ["structure search with the learned potential PET-MAD and D3 (184 atoms): 611 s on 16 vCPUs (AMD EPYC).", "r²SCAN+rVV10 potentials and edges of a bulk crystal in our DFT code (28 atoms): 16 s on 16 vCPUs (AMD EPYC).", "HSE06 band edges of a bulk crystal in our DFT code (28 atoms): 33 s on 60 vCPUs (AMD EPYC).", "r²SCAN+rVV10 relaxation of a slab in our DFT code, 7 runs (72 to 184 atoms): 83 to 1,378 s each on 16 vCPUs (Intel Xeon).", "r²SCAN+rVV10 single point of a slab in our DFT code, 3 runs (184 atoms): 243 to 426 s each on 60 vCPUs (AMD EPYC, Intel Xeon).", "r²SCAN+rVV10 single point of a slab in our DFT code, 4 runs (72 to 112 atoms): 64 to 407 s each on 16 vCPUs (Intel Xeon)."]}